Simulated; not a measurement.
{"formula": "LaIrPtAl2", "space_group": "P4/nmm", "property": "Bader charges", "method": {"name": "r²SCAN, with Bader's analysis of the density", "program": "our DFT code", "known_error": "In our tests on over 100 crystals, our DFT code's and VASP's mean charges of an element differed by 0.01 e in the median, and by about 0.3 e at most, in perchlorates, where our DFT code's match a calculation with all the electrons."}, "notes": ["Sites are numbered by element in the order of the structure's list, and are given only where an element's atoms differ by 0.05 e or more.", "A Bader charge is not an oxidation state: in a salt it's usually smaller, and in an alloy it also counts how the atoms share the space.", "Our own script averages the atoms' charges, and gives any maximum of the density on a bond between two like atoms of a non-metal or metalloid to those atoms.", "Electrons between the atoms, as in an electride, count as an atom's unless the density has a maximum there.", "The values leave out spin–orbit coupling."], "values": {"mean_charges_e": {"La": 1.63, "Ir": -2.18, "Pt": -3.17, "Al": 1.86}, "charges_of_unlike_sites_e": {"Al1": 1.76, "Al2": 1.95}, "mean_basin_volumes_Å3": {"La": 20.7, "Ir": 26.5, "Pt": 34.5, "Al": 7.0}}, "structure": {"origin_choice": 2, "cell": {"a": 4.34, "c": 10.171}, "sites": [["La", "2c", 0.25, 0.25, 0.2383], ["Ir", "2a", 0.75, 0.25, 0], ["Pt", "2c", 0.25, 0.25, 0.6318], ["Al", "2b", 0.75, 0.25, 0.5], ["Al", "2c", 0.25, 0.25, 0.8817]], "relaxed_in": "r²SCAN", "starting_structure": "a guess, made by putting other elements into another crystal's structure, and relaxing or resizing it with learned potentials"}, "ground_state": {"method": "r²SCAN", "program": "our DFT code", "energy_above_hull_meV_per_atom": 0, "magnetic_order": "none"}, "run_times": {"this_property": ["Our DFT code, r²SCAN single point with Bader charges (10 atoms, 486 k-points): 30 s on 4 vCPUs (AMD EPYC)."]}}